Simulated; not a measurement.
{"formula": "Fr3TeF8", "space_group": "I-42m", "property": "effective masses", "method": {"name": "r²SCAN without spin–orbit coupling or phonons, as the bare bands' conductivity masses, averaged over each edge's carriers at 300 K", "program": "The DFT code and BoltzTraP2 26.3.1"}, "notes": ["A carrier's mass is the harmonic mean over directions.", "The distance to the next band is the least at one k-point, among the states within 0.1 eV of the edge.", "Spin–orbit coupling on its heavy atoms can change the masses markedly.", "The moments are held in their order, which a real crystal may have lost at 300 K. Another order, even of nearly the same energy, can halve or double a heavy mass.", "The remaining notes are on the crystal's structure and ground state.", "Nearly all the compounds of Fr from which the hull is built are copies of like elements' compounds, so a missing competing phase is likelier than usual.", "r²SCAN can choose the wrong magnetic order, or give one to a crystal that really has none."], "caution": "Some of these results are doubtful; see the notes after them.", "values": {"electron_mass_mₑ": 11, "electron_masses_by_direction_mₑ": {"in the ab plane": 9.4, "along c": 17}, "electron_density_of_states_mass_mₑ": 5.0, "effective_density_of_conduction_states_at_300_K_per_cm3": 2.8e+20, "distance_to_the_next_conduction_band_of_its_spin_eV": 3.83, "hole_mass_mₑ": 10, "hole_masses_by_direction_mₑ": {"in the ab plane": 9.8, "along c": 11}, "hole_density_of_states_mass_mₑ": 12, "effective_density_of_valence_states_at_300_K_per_cm3": 1e+21, "distance_to_the_next_valence_band_of_its_spin_eV": 2.09}, "structure": {"cell": {"a": 7.368, "c": 9.295}, "sites": [["Fr", "2a", 0, 0, 0], ["Fr", "4d", 0, 0.5, 0.25], ["Te", "2b", 0, 0, 0.5], ["F", "8i", 0.118, 0.118, 0.3165], ["F", "8i", 0.1903, 0.1903, 0.5643]], "relaxed_in": "r²SCAN", "starting_structure": "a guess, made by putting other elements into another crystal's structure, with its cell estimated from like compounds, by learned potentials and a fit to DFT's volumes"}, "ground_state": {"method": "r²SCAN", "program": "dft", "energy_above_hull_meV_per_atom": 14, "magnetic_order": "antiferromagnetic"}, "notes_on_the_results": {"notes": ["The gap of these bands, 0.50 eV, is well under HSE06's, 1.39, so their edges may be other states than the real ones, or have other shapes.", "The magnetic cell is twice as large as the crystal's primitive cell. That folds the bands, so the next band can be the same one, brought from another wavevector.", "The remaining notes are on the crystal's structure and ground state.", "In r²SCAN, a gap as narrow as this crystal's is often half the real one, or less.", "By the formula's charges, its Te has a partly filled s shell, so in the real crystal those ions may split into two valences, and have no moments. In our tests the lowest forms of BaBiO₃, SrBiO₃ and BiO₂ had two Bi sites and no moments."], "on_the_method": {"known_error": "We have no test on magnets or on bands as narrow as its electrons' and holes', whose masses depend strongly on the functional, and whose real carriers often hop as small polarons."}}, "run_times": {"this_property": ["r²SCAN single point with band energies, 5 runs (24 atoms, 192 k-points, spin-polarised): from 2.7 min (bands at 33 k-points) to 24 min (bands at 320 k-points) on 16 vCPUs (Intel Xeon), summing to 53 min.", "BoltzTraP2, band interpolation and Boltzmann transport (24 atoms, 4 bands, 121 irreducible k-points): 3 s on 4 vCPUs (Intel Xeon).", "Together these used 14 vCPU-hours."]}}